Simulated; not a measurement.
{"property": "how strain changes a point defect's energies", "host": "monoclinic ZrO2", "formula": "ZrO2", "defect": "C on a site of O paired with Ge on a site of Zr", "symbol": "C_O–Ge_Zr", "method": "Plane-wave PAW DFT, in a supercell of 144 sites with one k-point away from Γ, Gaussian smearing of 0.01 eV and no symmetry, at 0 K and without vibrations, dispersion or spin–orbit coupling. Each charge starts from its own lowest site, structure and spin, which a search of many sites, rebonded shapes and random moves had found in r²SCAN and HSE06, without strain and with an older build. HSE06 relaxed the atoms to 0.005 eV/Å without strain, and to 0.01 at each strain of the series. DD-r²SCAN and r²SCAN each moved the atoms again, without strain. Each method has its own lattice and elastic constants, and its cutoff's middle is 510 eV in HSE06, 570 eV in DD-r²SCAN and 570 eV in r²SCAN. DD-r²SCAN is a dielectric-dependent global hybrid on r²SCAN, whose 20.6% of exact exchange is the inverse of r²SCAN's optical permittivity. Each relaxed cell was searched for lower electronic states. A strained one starts from the unstrained structure and magnetic order, so another form may come lower under strain. Dipoles come from the stress less the perfect supercell's, averaged over the defect's own symmetry. Charged formation energies have Kumagai and Oba's correction, with r²SCAN's static permittivity and its slope in the strain. Their dipoles take the band edge's own slope, in place of the program's estimated offset.", "known_error": "Against measurements, and as a share of their mean size, HSE06 missed the volumes of 12 dopants in Si, Ge, GaAs and diamond by 20% on average, the pressure shifts of 16 levels in Si, Ge, GaAs and InP by 19%, and the traceless dipoles of 6 defects in Si and diamond by 26%, with every clear sign right. Most of those levels' shifts are largely the band's own. No other host was checked, and so no oxide or nitride.", "definitions": "Strain and stress are positive in tension. The conventional cell's a lies along x and its b in the plane of x and y, and tensors are listed as xx, yy, zz, yz, xz and xy. The elastic dipole is minus the formation energy's slope in the strain, with the atoms' chemical potentials fixed. The relaxation volume is that energy's slope in the pressure, where 1 Å³ is 6.24 meV/GPa. It's the crystal's change of volume at a fixed number of sites. An atom's listed neighbours are only its nearest, and may leave out bonds that are over about a tenth longer. A charged defect's values depend on where its electrons go, and have the Fermi level tied to the valence band's top unless they name the conduction band. Where a strain splits either edge, dipoles and slopes take its mean, while the series takes the highest valence state and the lowest conduction one. Under biaxial strain the crystal is a film on the named plane with a free face, and under uniaxial stress a bar along the named direction with free sides, both by linear elasticity. The values hold only for the printed form and its copies under the host's symmetry. Any form on an unlike site or along an unlike bond wasn't strained, though it can lie close in energy and have slopes of the other sign.", "notes": ["By the search it can also take the charge -4 and +6, at which it wasn't strained."], "host_crystal": {"space_group": "P2_1/c", "a_b_c_Å": {"HSE06": [5.15, 5.197, 5.323], "DD-r²SCAN": [5.135, 5.199, 5.305], "r²SCAN": [5.153, 5.225, 5.33]}, "β_in_HSE06_degrees": 99.6, "volume_per_atom_Å3": {"HSE06": 11.71, "DD-r²SCAN": 11.65, "r²SCAN": 11.8}, "bulk_modulus_GPa": {"HSE06": 203, "DD-r²SCAN": 185, "r²SCAN": 176}, "elastic_constants_in_HSE06_GPa": {"C11": 344, "C12": 177, "C13": 107, "C15": 45, "C22": 393, "C23": 170, "C25": -6, "C33": 293, "C35": 1, "C44": 87, "C46": -10, "C55": 92, "C66": 130}, "band_gap_eV": {"HSE06": 5.3, "DD-r²SCAN": 6.02, "r²SCAN": 4.15}, "gap_under_pressure_meV_per_GPa": {"HSE06": -3.6, "DD-r²SCAN": 1.9, "r²SCAN": 0.8}, "dipole_to_add_per_unit_charge_for_the_conduction_band_in_HSE06_eV": [0.1, 3.7, -3.5, 0.0, -2.1, 0.0]}, "states": [{"charge": 4, "net_spin_μB": 0, "structure_in_HSE06": {"point_group_within_0.1_Å": "1", "in_words": "One C lies between the sites, with 2 O at 1.25 to 1.27 Å and 1 Ge at 1.89 Å. One Ge has 4 O at 1.79 to 1.94 Å and 1 C at 1.89 Å, and lies 0.85 Å from a site of Zr, which in the perfect crystal has 7 neighbours at a mean 2.15 Å. A site of O, which in the perfect crystal has 3 neighbours at a mean 2.08 Å, is empty, with 2 Zr at 2.30 Å and 1 Ge at 2.65 Å from its middle. The host's other largest moves are O by 0.43 Å, O by 0.39 Å and Zr by 0.32 Å.", "nearest_atoms_Å": ["C -0.49 0.43 -0.67", "Ge 1.25 0.60 0.06", "O -1.42 1.23 -0.39", "O -0.60 -0.33 -1.68", "O 1.26 1.92 1.28", "O 2.05 -0.60 -1.05", "O 1.48 -0.57 1.48", "O 1.58 1.96 -1.28", "Zr 0.05 -1.77 2.65", "Zr -2.70 -2.21 0.28", "Zr -2.31 0.95 -2.45"]}, "Bader_charges_and_volumes_in_HSE06": "C +1.31 e and 6.7 Å³; Ge +2.38 e and 7.2 Å³; the perfect host's O -1.36 e and 12.7 Å³; the perfect host's Zr +2.73 e and 9.8 Å³", "elastic_dipole_eV": {"HSE06": [10.4, 11.0, 14.4, -0.1, 11.9, -0.6], "DD-r²SCAN": [6.8, 10.4, 8.0, -0.2, 12.9, -0.5], "r²SCAN": [7.6, 10.7, 8.4, -0.3, 12.1, -0.6]}, "relaxation_volume_Å3": {"HSE06": 8.0, "DD-r²SCAN": 3.3, "r²SCAN": 4.2}, "relaxation_volume_with_the_Fermi_level_at_the_conduction_band_Å3": {"HSE06": 5.7, "DD-r²SCAN": 4.5, "r²SCAN": 4.7}, "slopes_of_the_formation_energy": {"meV_per_%_of_biaxial_strain": {"(0 0 1)": {"HSE06": -28, "DD-r²SCAN": -46, "r²SCAN": -54}}, "meV_per_%_of_strain_under_uniaxial_stress": {"[1 0 0]": {"HSE06": 20, "DD-r²SCAN": 51, "r²SCAN": 41}}}}, {"charge": 2, "net_spin_μB": 0, "structure_in_HSE06": {"point_group_within_0.1_Å": "1", "in_words": "One C lies between the sites, with 2 O at 1.26 to 1.28 Å and 1 Ge at 1.94 Å. One Ge lies between the sites, with 2 O at 1.88 to 1.89 Å and 1 C at 1.94 Å. A site of Zr, which in the perfect crystal has 7 neighbours at a mean 2.15 Å, is empty, with 4 O at 1.98 to 2.19 Å and 2 O at 2.36 to 2.48 Å from its middle. A site of O, which in the perfect crystal has 3 neighbours at a mean 2.08 Å, is empty, with 2 Zr at 2.15 to 2.25 Å from its middle. The host's other largest moves are O by 0.44 Å and O by 0.38 Å.", "nearest_atoms_Å": ["C 0.07 1.31 0.06", "Ge 0.20 -0.59 -0.28", "O -0.98 1.76 -0.47", "O 0.76 1.96 0.93", "O 1.86 -0.82 -1.15", "O -0.43 -0.45 -2.06", "Zr -2.52 -2.26 0.14", "Zr 0.08 -1.81 2.46", "O 1.59 -0.71 1.51", "O 1.71 2.08 -1.56"]}, "Bader_charges_and_volumes_in_HSE06": "C +1.35 e and 5.7 Å³; Ge +1.20 e and 14.9 Å³", "elastic_dipole_eV": {"HSE06": [-1.0, 11.9, 16.2, 1.4, 1.3, -7.7], "DD-r²SCAN": [-2.0, 12.3, 14.5, 1.7, 1.2, -8.1], "r²SCAN": [-1.6, 12.4, 13.9, 1.6, 1.0, -7.8]}, "relaxation_volume_Å3": {"HSE06": 6.7, "DD-r²SCAN": 6.1, "r²SCAN": 6.3}, "relaxation_volume_with_the_Fermi_level_at_the_conduction_band_Å3": {"HSE06": 5.6, "DD-r²SCAN": 6.7, "r²SCAN": 6.6}, "slopes_of_the_formation_energy": {"meV_per_%_of_biaxial_strain": {"(0 0 1)": {"HSE06": 49, "DD-r²SCAN": 49, "r²SCAN": 35}}, "meV_per_%_of_strain_under_uniaxial_stress": {"[1 0 0]": {"HSE06": 85, "DD-r²SCAN": 85, "r²SCAN": 81}}}}, {"charge": -2, "net_spin_μB": 0, "structure_in_HSE06": {"point_group_within_0.1_Å": "1", "in_words": "One C has 1 Ge at 1.89 Å and 3 Zr at 2.22 to 2.30 Å, and lies 0.28 Å from a site of O, which in the perfect crystal has 4 neighbours at a mean 2.21 Å. One Ge has 3 O at 1.80 to 1.91 Å and 1 C at 1.89 Å, and lies 0.45 Å from a site of Zr, which in the perfect crystal has 7 neighbours at a mean 2.15 Å. The host's other largest moves are O by 0.39 Å.", "nearest_atoms_Å": ["Ge 0.48 0.56 0.59", "C -0.50 -0.56 -0.58", "O 1.97 -0.38 0.97", "O 1.23 2.09 -0.07", "O 0.73 1.24 2.35", "Zr -2.11 -1.80 0.32", "Zr -1.69 0.31 -2.29", "Zr 0.47 -2.22 -1.85", "O -1.23 2.02 -1.15"]}, "Bader_charges_and_volumes_in_HSE06": "C -1.71 e and 15.4 Å³; Ge +2.12 e and 8.9 Å³", "elastic_dipole_eV": {"HSE06": [15.0, -0.4, 2.9, -4.5, -1.1, -6.3], "DD-r²SCAN": [16.8, -1.0, 6.5, -4.8, -1.8, -6.7], "r²SCAN": [15.9, -1.0, 6.1, -4.5, -1.3, -6.3]}, "relaxation_volume_Å3": {"HSE06": 6.0, "DD-r²SCAN": 9.9, "r²SCAN": 9.6}, "relaxation_volume_with_the_Fermi_level_at_the_conduction_band_Å3": {"HSE06": 7.1, "DD-r²SCAN": 9.3, "r²SCAN": 9.4}, "slopes_of_the_formation_energy": {"meV_per_%_of_biaxial_strain": {"(0 0 1)": {"HSE06": -124, "DD-r²SCAN": -98, "r²SCAN": -93}}, "meV_per_%_of_strain_under_uniaxial_stress": {"[1 0 0]": {"HSE06": -154, "DD-r²SCAN": -180, "r²SCAN": -168}}}}], "levels": [{"transition": "(+4/+2)", "above_the_valence_band_eV": {"HSE06": 2.56, "DD-r²SCAN": 2.93, "r²SCAN": 1.78}, "growth_of_its_distance_from_the_valence_band_meV_per_GPa": {"HSE06": -4, "DD-r²SCAN": 9, "r²SCAN": 7}, "growth_of_its_distance_from_the_conduction_band_meV_per_GPa": {"HSE06": 0, "DD-r²SCAN": -7, "r²SCAN": -6}}, {"transition": "(+2/-2)", "notes": ["These charges' lowest forms are different centres, on unlike sites, along unlike axes or with their parts exchanged. So this level and its shifts hold only if the defect can move from one to the other."], "above_the_valence_band_eV": {"HSE06": 3.34, "DD-r²SCAN": 3.67, "r²SCAN": 2.53}, "growth_of_its_distance_from_the_valence_band_meV_per_GPa": {"HSE06": -1, "DD-r²SCAN": 6, "r²SCAN": 5}, "growth_of_its_distance_from_the_conduction_band_meV_per_GPa": {"HSE06": -2, "DD-r²SCAN": -4, "r²SCAN": -4}}], "agreement_of_the_methods": "Each of the defect's volumes and slopes has 3 methods. Of the 16 that aren't close to zero, they differ on the sign of 3 (the shift of (+4/+2) from the valence band, the shift of (+4/+2) from the conduction band and the shift of (+2/-2) from the valence band), and their range is a median 35% of the largest size. They differ on the order of the charges' volumes.", "series_in_HSE06": {"hydrostatic_pressure": {"volume_change_%": [-1.5, 0.0, 1.5], "pressure_GPa": [2.91, 0.0, -3.05], "band_gap_eV": [5.294, 5.296, 5.311], "charge_+4": {"change_in_formation_energy_meV": [106, 0, -198], "the_same_at_the_conduction_band_meV": [98, 0, -138], "mean_distance_from_C_to_its_2_nearest_O_Å": [1.261, 1.261, 1.262], "mean_distance_from_Ge_to_its_4_nearest_O_Å": [1.848, 1.853, 1.86]}, "charge_+2": {"change_in_formation_energy_meV": [118, 0, -149], "the_same_at_the_conduction_band_meV": [114, 0, -119], "mean_distance_from_C_to_its_2_nearest_O_Å": [1.271, 1.272, 1.272], "mean_distance_from_Ge_to_its_2_nearest_O_Å": [1.886, 1.885, 1.884]}, "charge_-2": {"change_in_formation_energy_meV": [134, 0, -92], "mean_distance_from_C_to_its_1_nearest_Ge_Å": [1.885, 1.89, 1.898], "mean_distance_from_Ge_to_its_3_nearest_O_Å": [1.847, 1.849, 1.851]}, "(+4/+2)_above_the_valence_band_eV": [2.565, 2.559, 2.584], "(+2/-2)_between_different_centres_above_the_valence_band_eV": [3.34, 3.336, 3.35]}, "biaxial_strain_on_(0 0 1)": {"strain_%": [-2.0, -1.0, 0.0, 1.0, 2.0], "stress_GPa": [-8.19, -4.09, 0.0, 3.97, 7.74], "volume_change_per_unit_strain": 1.05, "band_gap_eV": [5.553, 5.396, 5.296, 5.226, 5.17], "rise_of_the_valence_top_beyond_its_mean_slope_meV": [-42, -12, 0, -10, -36], "charge_+4": {"change_in_formation_energy_meV": [-130, -25, 0, -72, -224], "the_same_at_the_conduction_band_meV": [898, 375, 0, -352, -729], "mean_distance_from_C_to_its_2_nearest_O_Å": [1.259, 1.26, 1.261, 1.262, 1.263], "mean_distance_from_Ge_to_its_4_nearest_O_Å": [1.849, 1.851, 1.853, 1.856, 1.858]}, "charge_+2": {"change_in_formation_energy_meV": [-280, -97, 0, 6, -62], "the_same_at_the_conduction_band_meV": [233, 103, 0, -134, -315], "mean_distance_from_C_to_its_2_nearest_O_Å": [1.271, 1.272, 1.272, 1.271, 1.271], "mean_distance_from_Ge_to_its_2_nearest_O_Å": [1.88, 1.882, 1.885, 1.887, 1.888]}, "charge_-2": {"change_in_formation_energy_meV": [295, 141, 0, -123, -236], "mean_distance_from_C_to_its_1_nearest_Ge_Å": [1.883, 1.885, 1.89, 1.897, 1.904], "mean_distance_from_Ge_to_its_3_nearest_O_Å": [1.85, 1.848, 1.849, 1.85, 1.853]}, "(+4/+2)_above_the_valence_band_eV": [2.484, 2.523, 2.559, 2.598, 2.64], "(+2/-2)_between_different_centres_above_the_valence_band_eV": [3.48, 3.396, 3.336, 3.304, 3.293]}, "uniaxial_stress_along_[1 0 0]": {"strain_%": [-1.0, 0.0, 1.0], "stress_GPa": [-2.3, 0.0, 2.43], "volume_change_per_unit_strain": 0.47, "band_gap_eV": [5.296, 5.296, 5.285], "charge_+4": {"change_in_formation_energy_meV": [-31, 0, 0], "the_same_at_the_conduction_band_meV": [-31, 0, -45], "mean_distance_from_C_to_its_2_nearest_O_Å": [1.262, 1.261, 1.261], "mean_distance_from_Ge_to_its_4_nearest_O_Å": [1.856, 1.853, 1.852]}, "charge_+2": {"change_in_formation_energy_meV": [-85, 0, 76], "the_same_at_the_conduction_band_meV": [-86, 0, 54], "mean_distance_from_C_to_its_2_nearest_O_Å": [1.272, 1.272, 1.271], "mean_distance_from_Ge_to_its_2_nearest_O_Å": [1.887, 1.885, 1.883]}, "charge_-2": {"change_in_formation_energy_meV": [153, 0, -149], "mean_distance_from_C_to_its_1_nearest_Ge_Å": [1.891, 1.89, 1.89], "mean_distance_from_Ge_to_its_3_nearest_O_Å": [1.851, 1.849, 1.847]}, "(+4/+2)_above_the_valence_band_eV": [2.532, 2.559, 2.598], "(+2/-2)_between_different_centres_above_the_valence_band_eV": [3.396, 3.336, 3.28]}}, "run_times": ["HSE06 relaxation and search for lower states of the perfect supercell, in the DFT code (144 atoms): 37 s on one H200.", "HSE06 relaxation and search for lower states, in the DFT code, 3 runs (144 atoms): 35 to 37 s each on one H100.", "HSE06 relaxations and searches for lower states under strain of the perfect supercell, in the DFT code, 2 runs (144 atoms): 54 to 107 s each on one H100.", "HSE06 relaxations and searches for lower states under strain of the perfect supercell, in the DFT code (144 atoms): 51 s on one H200.", "HSE06 relaxations and searches for lower states under strain, in the DFT code, 3 runs (144 atoms): 224 to 239 s each on one H100.", "DD-r²SCAN relaxation and search for lower states of the perfect supercell, in the DFT code (144 atoms): 49 s on one H200.", "DD-r²SCAN relaxation and search for lower states, in the DFT code, 3 runs (144 atoms): 46 to 50 s each on one H100.", "r²SCAN relaxation and search for lower states of the perfect supercell, in the DFT code (144 atoms): 147 s on 8 vCPUs (AMD EPYC).", "r²SCAN relaxation and search for lower states, in the DFT code, 3 runs (144 atoms): 247 to 313 s each on 8 vCPUs (AMD EPYC 9755)."]}